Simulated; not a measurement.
{"material": "P4/mmm BaNb₄O₆(001) on P6₃/m Si₃N₄(10-10)", "family": "metals on semiconductors and insulators", "design": {"substrate": "Si3N4", "film": "BaNb4O6", "fit": 1}, "method": "One abrupt interface between two stoichiometric slabs in vacuum, at 0 K, with the film strained to the substrate. Indices are on the axes of each space group's standard setting. Each crystal was relaxed beforehand in r²SCAN+rVV10 in VASP. The learned potential PET-MAD ranked its faces and endings, and with D3 chose the arrangement, and but for magnetic metals and some other magnets set the film's thinning and inner displacements and each slab's far face, which DFT holds as they are. r²SCAN+rVV10 in our DFT code (PAW, 480 eV, dipole correction) relaxed up to 6 Å on each side of the interface, and the same atoms of each slab alone, for up to three pairs of endings. The values are those of the pair with the highest work of separation less the cost of its two cuts, which is the potential's less what the bare slabs gain in DFT. Band edges are those of the unstrained bulk crystals in HSE06, plus any spin–orbit shift from r²SCAN in VASP, lined up by the atoms' potentials in each slab's middle, and followed to the interface along any field there.", "check_against_measurements": {"summary": "The barriers were compared with published measurements on 249 pairs, whatever face was measured and with a pair's two barriers related by its measured gap, and were 0.45 eV off for electrons and 0.53 for holes (root mean square), with the largest misses on wide gaps. Their differences between two substrates under one metal beat predicting none, though for electrons only narrowly without the gaps of over 5 eV, but those between two metals on one substrate didn't: they were 0.44 eV off against 0.38, though 70% of those measured at 0.2 eV or more had the right sign. The works were compared with those of 62 pairs, mostly from liquid drops on ceramics or glass and then raised by 28% (the median by which the solid metals' calculated surface energies exceed their liquids' measured surface tensions), and were 0.76 J/m² too high on average, most of all on nitrides, SiC and diamond, and their differences were worse than predicting none (1.04 against 0.54 J/m²). The dipole is unchecked. Where two metals' barriers were calculated to differ by 0.65 eV or more, the measured difference was typically a third of that, so a ranking of metals is the calculation's, and may not hold in real contacts. The 25 electron barriers that were calculated at 0.6 eV or less, with 1.5 eV or more for holes, were 0.5 eV too low on average. About a fifth of the library was added after this comparison: most of its magnets, ordered alloys and semimetals, every crystal of over 24 atoms, and those with Pr, Nd or a noble gas. Eleven electron barriers with those metals, seven of them Cr's, were then 0.77 eV off, or 0.43 without Cr on BN, which was 2.2 eV too low. Three more were stopped unfinished.", "properties": {"electron barrier": {"bar": "missed, with an error in a change of substrate of 0.63 eV, against a bar of 0.40 and 1.31 for predicting no change", "least_change_taken_as_resolved": "0.65 eV"}, "hole barrier": {"bar": "missed, with an error in a change of substrate of 0.80 eV, against a bar of 0.40 and 1.71 for predicting no change", "least_change_taken_as_resolved": "0.8 eV"}}, "failed": {"a barrier's change between two metals on one substrate": "an error of 0.44 eV, against a bar of 0.40 and 0.38 for predicting no change", "work of separation": "an error in a change of 1.04 J/m², against a bar of 0.45 and 0.54 for predicting no change"}}, "known_limit": "Against measurements of liquid metals on crystals with a gap, this method's works of separation did worse than predicting no change. They are those of ideal, clean faces, and can be many times the measured ones, above all on diamond, SiC and nitrides.", "warnings": ["Nothing tests how far the two crystals would react in time, or whether this interface could be grown. Other faces, endings or oxygen contents can give very different values."], "caution": "Some of these results are doubtful; see the notes after them.", "substrate": {"formula": "Si3N4", "space_group": "P6_3/m", "lattice_lengths_A": [7.597, 7.597, 2.903], "face": "(10-10)", "cells_in_the_ending": 1, "outer_planes_before_relaxing": "Si, N₃ at 0.6 Å, Si at 1.1 Å, Si at 1.5 Å", "on_the_relaxed_bare_face": "each element's outermost atom lies at a depth of 0.0 Å for N and 0.1 Å for Si", "hse06_gap_eV": 5.79, "r2scan_rvv10_gap_without_spin_orbit_coupling_eV": 4.97, "spin_orbit_coupling_included": false, "bare_ionisation_energy_eV": 7.54, "bare_electron_affinity_eV": 1.75}, "film": {"formula": "BaNb4O6", "space_group": "P4/mmm", "lattice_lengths_A": [4.181, 4.181, 8.195], "face": "(001)", "cells_in_the_ending": 1, "outer_planes_before_relaxing": "BaO, NbO₂ at 2.0 Å", "on_the_relaxed_bare_face": "each element's outermost atom lies at a depth of 0.0 Å for O, 0.1 Å for Ba and 2.0 Å for Nb", "note": "The lattice lengths are the unstrained crystal's, and the bare levels the strained film's.", "bare_work_function_eV": 1.16}, "fit": "5 cells of BaNb₄O₆(001) on 4 of Si₃N₄(10-10), with [110] along [0001], in 88.2 Å² and 278 atoms; the film is strained by +2.8% and −1.8% in the plane and −0.2% along its normal", "values": {"electron_barrier_eV": 2.24, "hole_barrier_eV": 3.56, "work_of_separation_J_per_m2": 2.13, "shortest_distance_across_A": 1.62, "interface_dipole_eV": -2.82}, "standard_errors": {}, "definitions": {"electron_barrier_eV": "The substrate's conduction edge less the Fermi level.", "hole_barrier_eV": "The Fermi level less the substrate's valence edge.", "work_of_separation_J_per_m2": "The energy to part the interface into two relaxed slabs, with the film still strained.", "shortest_distance_across_A": "The shortest distance between an atom of the substrate and one of the film.", "interface_dipole_eV": "How far joining raises the film's levels against the substrate's, from where a common vacuum level puts them."}, "search": ["the learned potential PET-MAD, with D3's dispersion, relaxed 32 placings of 2 pairs of endings, and has a work of separation of 2.29 J/m² for this one", "Si₃N₄ ends, before relaxing and in one cell of its face, in Si, N₃ at 0.6 Å, Si at 1.1 Å, Si at 1.5 Å", "BaNb₄O₆ ends, before relaxing and in one cell of its face, in BaO, NbO₂ at 2.0 Å"], "other_endings": ["in the same DFT with BaNb₄O₆ ending in NbO₂, Nb₂O at 2.1 Å, which ranks 0.08 J/m² behind: electron barrier 3.66 eV, hole barrier 2.13 eV, dipole −2.23 eV and work of separation 2.04 J/m², with a bare work function of 3.18 eV for BaNb₄O₆ and O–Si nearest across (its joined cell's furthest atom, of Nb, moved 0.76 Å; less sure, for a field in a slab, states deep in a bare slab's gap and the start of a reaction or of mixing)"], "bonding": "shortest distance across 1.62 Å (O–Si, the film's atom first); contacts within 1.17 times their covalent radii and 0.7 Å of both atoms' shortest: O–Si 2.3 per nm² at 1.62–1.63 Å, Ba–N 13.6 per nm² at 2.81–3.29 Å, Ba–Si 6.8 per nm² at 3.36–3.59 Å", "structure": {"cell_A": [[-5.805, 0.0, 0.0], [-2.903, -15.194, 0.0], [0.0, 0.0, 48.0]], "symbols": "Si N N N Si Si N N Si Si N N N Si Si N N N Si Si N N Si Si N N N Si Si N N N Si Si N N Si Si N N N Si Si N N N Si Si N N Si Si N N N Si Si N N N Si Si N N Si Si N N N Si Si N N N Si Si N N Si Si N N N Si Si N N N Si Si N N Si Si N N N Si Si N N N Si Si N N Si Si N N N Si Si N N N Si Si N N Si Si N N N Si Si N N N Si Si N N Si Si N N N Si Si N N N Si Si N N Si Si N N N Si Si N N N Si Si N N Si Si N N N Si O O Nb Nb Nb O Nb O O Ba O O O Nb Nb Nb O Nb O O Ba O O O Nb Nb Nb O Nb O O Ba O O O Nb Nb Nb O Nb O O Ba O O O Nb Nb Nb O Nb O O Ba O O O Nb Nb Nb O Nb O O Ba O O O Nb Nb Nb O Nb O O Ba O O O Nb Nb Nb O Nb O O Ba O O O Nb Nb Nb O Nb O O Ba O O O Nb Nb Nb O Nb O O Ba O", "substrate_atoms": 168, "positions_from_the_learned_potential_A": [[-5.08, -0.23, 6.93], [-3.63, -3.8, 6.76], [-3.63, -1.03, 6.87], [-5.08, -6.21, 7.06], [-3.63, -5.27, 7.46], [-3.63, -2.59, 7.83], [-5.08, -2.32, 8.78], [-3.63, -5.25, 9.22], [-5.08, -5.19, 10.16], [-5.08, -2.2, 10.52], [-3.63, -1.36, 10.96], [-5.08, -6.58, 11.18], [-5.08, -3.79, 11.18], [-3.63, -7.38, 11.67], [-5.08, -4.01, 12.91], [-3.63, -0.0, 13.39], [-3.63, -4.82, 13.41], [-5.08, -2.43, 13.61], [-3.63, -1.59, 14.06], [-3.63, -6.22, 14.43], [-5.08, -6.19, 15.38], [-3.63, -1.41, 15.78], [-5.08, -1.38, 16.73], [-5.08, -6.0, 17.1], [-3.63, -5.17, 17.55], [-5.08, -2.78, 17.75], [-5.08, -7.6, 17.77], [-3.63, -3.58, 18.25], [-5.08, -0.22, 19.49], [-3.63, -3.8, 19.97], [-3.63, -1.01, 19.99], [-5.07, -6.26, 20.29], [-3.63, -5.37, 20.7], [-3.63, -2.42, 20.99], [-5.1, -2.35, 21.91], [-3.63, -5.06, 22.42], [-5.0, -4.89, 23.47], [-5.08, -2.07, 23.63], [-3.63, -1.07, 23.82], [-5.04, -6.4, 24.44], [-5.07, -3.54, 24.42], [-3.63, -7.35, 24.87], [-2.18, -0.23, 6.93], [-6.53, -3.8, 6.76], [-0.73, -1.03, 6.87], [-2.18, -6.21, 7.06], [-6.53, -5.27, 7.46], [-0.73, -2.59, 7.83], [-2.18, -2.32, 8.78], [-6.53, -5.25, 9.22], [-2.18, -5.19, 10.16], [-2.18, -2.2, 10.52], [-0.73, -1.36, 10.96], [-2.18, -6.58, 11.18], [-2.18, -3.79, 11.18], [-6.53, -7.38, 11.67], [-2.18, -4.01, 12.91], [-0.73, -0.0, 13.39], [-6.53, -4.82, 13.41], [-2.18, -2.43, 13.61], [-0.73, -1.59, 14.06], [-6.53, -6.22, 14.43], [-2.18, -6.19, 15.38], [-0.73, -1.41, 15.78], [-2.18, -1.38, 16.73], [-2.18, -6.0, 17.1], [-6.53, -5.17, 17.55], [-2.18, -2.78, 17.75], [-2.18, -7.6, 17.77], [-0.73, -3.58, 18.25], [-2.18, -0.22, 19.49], [-6.53, -3.84, 20.01], [-0.73, -1.03, 19.95], [-2.18, -6.26, 20.29], [-6.53, -5.43, 20.7], [-0.72, -2.41, 20.97], [-2.15, -2.35, 21.91], [-6.53, -5.44, 22.57], [-2.25, -4.89, 23.47], [-2.17, -2.07, 23.63], [-0.73, -1.16, 24.12], [-2.22, -6.4, 24.44], [-2.19, -3.54, 24.42], [-6.53, -6.96, 23.78], [-5.08, -7.83, 6.93], [-3.63, -11.4, 6.76], [-3.63, -8.63, 6.87], [-5.08, -13.8, 7.06], [-3.63, -12.86, 7.46], [-3.63, -10.19, 7.83], [-5.08, -9.92, 8.78], [-3.63, -12.85, 9.22], [-5.08, -12.78, 10.16], [-5.08, -9.79, 10.52], [-3.63, -8.96, 10.96], [-5.08, -14.18, 11.18], [-5.08, -11.39, 11.18], [-3.63, -14.98, 11.67], [-5.08, -11.61, 12.91], [-3.63, -7.6, 13.39], [-3.63, -12.42, 13.41], [-5.08, -10.03, 13.61], [-3.63, -9.19, 14.06], [-3.63, -13.82, 14.43], [-5.08, -13.79, 15.38], [-3.63, -9.0, 15.78], [-5.08, -8.97, 16.73], [-5.08, -13.6, 17.1], [-3.63, -12.77, 17.55], [-5.08, -10.37, 17.75], [-5.08, -15.19, 17.77], [-3.63, -11.18, 18.25], [-5.08, -7.81, 19.49], [-3.63, -11.41, 19.95], [-3.63, -8.62, 19.95], [-5.07, -13.85, 20.25], [-3.63, -12.97, 20.66], [-3.63, -10.01, 20.95], [-5.08, -9.94, 21.87], [-3.63, -12.66, 22.36], [-5.01, -12.48, 23.39], [-5.08, -9.69, 23.57], [-3.63, -8.8, 23.99], [-5.07, -13.97, 24.34], [-5.1, -11.15, 24.34], [-3.63, -14.77, 24.86], [-2.18, -7.83, 6.93], [-6.53, -11.4, 6.76], [-6.53, -8.63, 6.87], [-7.98, -13.8, 7.06], [-6.53, -12.86, 7.46], [-6.53, -10.19, 7.83], [-2.18, -9.92, 8.78], [-6.53, -12.85, 9.22], [-7.98, -12.78, 10.16], [-2.18, -9.79, 10.52], [-6.53, -8.96, 10.96], [-7.98, -14.18, 11.18], [-2.18, -11.39, 11.18], [-6.53, -14.98, 11.67], [-7.98, -11.61, 12.91], [-6.53, -7.6, 13.39], [-6.53, -12.42, 13.41], [-2.18, -10.03, 13.61], [-6.53, -9.19, 14.06], [-6.53, -13.82, 14.43], [-7.98, -13.79, 15.38], [-6.53, -9.0, 15.78], [-2.18, -8.97, 16.73], [-7.98, -13.6, 17.1], [-6.53, -12.77, 17.55], [-2.18, -10.37, 17.75], [-7.98, -15.19, 17.77], [-6.53, -11.18, 18.25], [-2.18, -7.81, 19.49], [-6.53, -11.43, 19.99], [-6.53, -8.61, 19.95], [-7.99, -13.85, 20.25], [-6.53, -13.03, 20.65], [-6.53, -10.0, 20.95], [-2.17, -9.94, 21.87], [-6.53, -13.03, 22.48], [-8.05, -12.48, 23.39], [-2.18, -9.69, 23.57], [-6.53, -8.68, 23.87], [-7.99, -13.97, 24.34], [-2.16, -11.15, 24.34], [-6.53, -14.57, 23.67], [-5.08, -3.45, 41.24], [-5.08, -6.48, 41.24], [-6.53, -4.96, 41.13], [-5.08, -3.45, 39.19], [-5.08, -6.49, 39.19], [-3.63, -4.97, 39.09], [-6.53, -4.97, 37.12], [-5.08, -3.45, 37.04], [-5.08, -6.48, 37.04], [-3.63, -4.96, 35.07], [-6.53, -4.97, 35.07], [-5.08, -3.44, 33.09], [-5.08, -6.48, 33.09], [-6.53, -4.97, 33.0], [-5.08, -3.44, 31.0], [-5.04, -6.53, 30.99], [-3.63, -4.97, 31.0], [-6.53, -4.97, 28.96], [-5.08, -3.46, 28.89], [-5.09, -6.49, 28.89], [-3.63, -4.61, 26.66], [-6.54, -5.03, 27.04], [-2.18, -6.49, 41.24], [-2.18, -9.52, 41.24], [-3.63, -8.0, 41.13], [-2.18, -6.49, 39.19], [-2.18, -9.53, 39.19], [-6.53, -8.01, 39.09], [-3.63, -8.01, 37.12], [-2.18, -6.49, 37.04], [-2.18, -9.52, 37.04], [-6.53, -8.0, 35.07], [-3.63, -8.01, 35.07], [-2.18, -6.48, 33.09], [-2.18, -9.52, 33.09], [-3.63, -8.0, 33.0], [-2.22, -6.53, 30.99], [-2.22, -9.48, 30.97], [-6.54, -8.01, 30.99], [-3.63, -7.97, 28.98], [-2.18, -6.48, 28.89], [-2.18, -9.49, 28.84], [-6.53, -7.8, 26.97], [-3.63, -7.67, 26.48], [-7.98, -12.56, 41.24], [-5.08, -0.41, 41.24], [-3.63, -14.08, 41.13], [-7.99, -12.56, 39.19], [-5.08, -0.41, 39.19], [-6.53, -14.09, 39.09], [-3.63, -14.08, 37.12], [-7.98, -12.56, 37.04], [-5.08, -0.41, 37.04], [-6.53, -14.08, 35.07], [-3.63, -14.08, 35.07], [-7.99, -12.56, 33.09], [-5.08, -0.41, 33.09], [-3.63, -14.08, 33.0], [-8.04, -12.61, 30.96], [-5.12, -0.36, 30.99], [-6.54, -14.08, 30.98], [-3.63, -14.13, 28.97], [-7.98, -12.58, 28.81], [-5.07, -0.42, 28.89], [-6.53, -14.19, 26.93], [-3.63, -14.74, 26.49], [-5.08, -9.52, 41.24], [-5.08, -12.56, 41.24], [-6.53, -11.04, 41.13], [-5.08, -9.52, 39.19], [-5.08, -12.57, 39.19], [-3.63, -11.05, 39.09], [-6.53, -11.04, 37.12], [-5.08, -9.53, 37.04], [-5.08, -12.56, 37.04], [-3.63, -11.04, 35.07], [-6.53, -11.05, 35.07], [-5.08, -9.52, 33.09], [-5.08, -12.56, 33.09], [-6.53, -11.04, 33.0], [-5.03, -9.48, 30.97], [-5.03, -12.61, 30.96], [-3.63, -11.05, 30.95], [-6.53, -11.03, 28.8], [-5.08, -9.49, 28.84], [-5.09, -12.58, 28.81], [-3.63, -10.95, 26.57], [-6.54, -10.94, 26.97], [-2.18, -0.41, 41.24], [-2.18, -3.44, 41.24], [-3.63, -1.92, 41.13], [-2.18, -0.41, 39.19], [-2.18, -3.45, 39.19], [-0.73, -1.93, 39.09], [-3.63, -1.93, 37.12], [-2.18, -0.41, 37.04], [-2.18, -3.45, 37.04], [-0.73, -1.93, 35.07], [-3.63, -1.93, 35.07], [-2.18, -0.41, 33.09], [-2.18, -3.45, 33.09], [-3.63, -1.93, 33.0], [-2.14, -0.35, 30.99], [-2.18, -3.45, 31.0], [-0.73, -1.92, 31.0], [-3.63, -1.93, 28.93], [-2.19, -0.42, 28.89], [-2.18, -3.45, 28.89], [-0.73, -2.34, 26.73], [-3.64, -1.91, 27.0]], "relaxed_positions_A": [[-5.08, -0.23, 6.93], [-3.63, -3.8, 6.76], [-3.63, -1.03, 6.87], [-5.08, -6.21, 7.06], [-3.63, -5.27, 7.46], [-3.63, -2.59, 7.83], [-5.08, -2.32, 8.78], [-3.63, -5.25, 9.22], [-5.08, -5.19, 10.16], [-5.08, -2.2, 10.52], [-3.63, -1.36, 10.96], [-5.08, -6.58, 11.18], [-5.08, -3.79, 11.18], [-3.63, -7.38, 11.67], [-5.08, -4.01, 12.91], [-3.63, 0.0, 13.39], [-3.63, -4.82, 13.41], [-5.08, -2.43, 13.61], [-3.63, -1.59, 14.06], [-3.63, -6.22, 14.43], [-5.08, -6.19, 15.38], [-3.63, -1.41, 15.78], [-5.08, -1.38, 16.73], [-5.08, -6.0, 17.1], [-3.63, -5.17, 17.55], [-5.08, -2.78, 17.75], [-5.08, -7.6, 17.77], [-3.63, -3.58, 18.25], [-5.08, -0.22, 19.49], [-3.63, -3.8, 19.97], [-3.63, -1.02, 19.97], [-5.08, -6.25, 20.26], [-3.63, -5.37, 20.7], [-3.63, -2.42, 21.0], [-5.1, -2.35, 21.92], [-3.63, -5.07, 22.41], [-5.0, -4.91, 23.48], [-5.09, -2.09, 23.66], [-3.63, -1.1, 23.84], [-5.03, -6.42, 24.42], [-5.06, -3.57, 24.42], [-3.63, -7.37, 24.89], [-2.18, -0.23, 6.93], [-6.53, -3.8, 6.76], [-0.73, -1.03, 6.87], [-2.18, -6.21, 7.06], [-6.53, -5.27, 7.46], [-0.73, -2.59, 7.83], [-2.18, -2.32, 8.78], [-6.53, -5.25, 9.22], [-2.18, -5.19, 10.16], [-2.18, -2.2, 10.52], [-0.73, -1.36, 10.96], [-2.18, -6.58, 11.18], [-2.18, -3.79, 11.18], [-6.53, -7.38, 11.67], [-2.18, -4.01, 12.91], [-0.73, 0.0, 13.39], [-6.53, -4.82, 13.41], [-2.18, -2.43, 13.61], [-0.73, -1.59, 14.06], [-6.53, -6.22, 14.43], [-2.18, -6.19, 15.38], [-0.73, -1.41, 15.78], [-2.18, -1.38, 16.73], [-2.18, -6.0, 17.1], [-6.53, -5.17, 17.55], [-2.18, -2.78, 17.75], [-2.18, -7.6, 17.77], [-0.73, -3.58, 18.25], [-2.18, -0.22, 19.49], [-6.53, -3.84, 20.0], [-0.73, -1.04, 19.93], [-2.18, -6.25, 20.26], [-6.53, -5.43, 20.71], [-0.73, -2.41, 20.98], [-2.16, -2.35, 21.92], [-6.53, -5.44, 22.56], [-2.25, -4.91, 23.48], [-2.17, -2.09, 23.66], [-0.73, -1.18, 24.14], [-2.22, -6.42, 24.42], [-2.19, -3.57, 24.42], [-6.53, -7.0, 23.83], [-5.08, -7.83, 6.93], [-3.63, -11.4, 6.76], [-3.63, -8.63, 6.87], [-5.08, -13.8, 7.06], [-3.63, -12.86, 7.46], [-3.63, -10.19, 7.83], [-5.08, -9.92, 8.78], [-3.63, -12.85, 9.22], [-5.08, -12.78, 10.16], [-5.08, -9.79, 10.52], [-3.63, -8.96, 10.96], [-5.08, -14.18, 11.18], [-5.08, -11.39, 11.18], [-3.63, -14.98, 11.67], [-5.08, -11.61, 12.91], [-3.63, -7.6, 13.39], [-3.63, -12.42, 13.41], [-5.08, -10.03, 13.61], [-3.63, -9.19, 14.06], [-3.63, -13.82, 14.43], [-5.08, -13.79, 15.38], [-3.63, -9.0, 15.78], [-5.08, -8.97, 16.73], [-5.08, -13.6, 17.1], [-3.63, -12.77, 17.55], [-5.08, -10.37, 17.75], [-5.08, -15.19, 17.77], [-3.63, -11.18, 18.25], [-5.08, -7.81, 19.49], [-3.63, -11.41, 19.94], [-3.63, -8.63, 19.93], [-5.07, -13.84, 20.22], [-3.63, -12.97, 20.66], [-3.63, -10.01, 20.96], [-5.08, -9.94, 21.87], [-3.63, -12.67, 22.35], [-5.02, -12.5, 23.39], [-5.07, -9.71, 23.6], [-3.63, -8.82, 23.99], [-5.07, -13.99, 24.32], [-5.09, -11.18, 24.34], [-3.63, -14.79, 24.88], [-2.18, -7.83, 6.93], [-6.53, -11.4, 6.76], [-6.53, -8.63, 6.87], [-7.98, -13.8, 7.06], [-6.53, -12.86, 7.46], [-6.53, -10.19, 7.83], [-2.18, -9.92, 8.78], [-6.53, -12.85, 9.22], [-7.98, -12.78, 10.16], [-2.18, -9.79, 10.52], [-6.53, -8.96, 10.96], [-7.98, -14.18, 11.18], [-2.18, -11.39, 11.18], [-6.53, -14.98, 11.67], [-7.98, -11.61, 12.91], [-6.53, -7.6, 13.39], [-6.53, -12.42, 13.41], [-2.18, -10.03, 13.61], [-6.53, -9.19, 14.06], [-6.53, -13.82, 14.43], [-7.98, -13.79, 15.38], [-6.53, -9.0, 15.78], [-2.18, -8.97, 16.73], [-7.98, -13.6, 17.1], [-6.53, -12.77, 17.55], [-2.18, -10.37, 17.75], [-7.98, -15.19, 17.77], [-6.53, -11.18, 18.25], [-2.18, -7.81, 19.49], [-6.53, -11.43, 19.99], [-6.53, -8.62, 19.93], [-7.99, -13.84, 20.22], [-6.53, -13.02, 20.66], [-6.53, -10.0, 20.96], [-2.18, -9.94, 21.87], [-6.53, -13.02, 22.47], [-8.05, -12.5, 23.39], [-2.18, -9.71, 23.6], [-6.53, -8.7, 23.88], [-8.0, -13.99, 24.32], [-2.17, -11.18, 24.34], [-6.53, -14.61, 23.71], [-5.08, -3.47, 41.26], [-5.08, -6.51, 41.26], [-6.53, -4.98, 41.14], [-5.08, -3.47, 39.21], [-5.08, -6.51, 39.2], [-3.63, -4.99, 39.1], [-6.53, -4.99, 37.13], [-5.08, -3.47, 37.05], [-5.08, -6.51, 37.05], [-3.63, -4.99, 35.08], [-6.53, -4.99, 35.08], [-5.08, -3.47, 33.1], [-5.08, -6.51, 33.1], [-6.53, -4.99, 33.01], [-5.08, -3.47, 31.02], [-5.07, -6.52, 31.01], [-3.63, -4.99, 31.01], [-6.53, -5.0, 29.0], [-5.08, -3.48, 28.91], [-5.08, -6.51, 28.9], [-3.63, -4.64, 26.78], [-6.53, -5.05, 27.05], [-2.18, -6.51, 41.26], [-2.18, -9.55, 41.26], [-3.63, -8.02, 41.14], [-2.18, -6.51, 39.21], [-2.17, -9.55, 39.2], [-6.53, -8.03, 39.1], [-3.63, -8.03, 37.13], [-2.18, -6.51, 37.05], [-2.18, -9.55, 37.05], [-6.53, -8.03, 35.08], [-3.63, -8.03, 35.08], [-2.18, -6.51, 33.1], [-2.18, -9.55, 33.1], [-3.63, -8.03, 33.01], [-2.19, -6.52, 31.01], [-2.18, -9.54, 30.99], [-6.53, -8.03, 31.0], [-3.63, -7.99, 29.03], [-2.18, -6.51, 28.9], [-2.19, -9.51, 28.86], [-6.53, -7.89, 27.07], [-3.63, -7.7, 26.48], [-7.98, -12.59, 41.26], [-5.08, -0.43, 41.26], [-3.63, -14.1, 41.14], [-7.98, -12.59, 39.21], [-5.08, -0.44, 39.2], [-6.53, -14.11, 39.1], [-3.63, -14.11, 37.13], [-7.98, -12.59, 37.05], [-5.08, -0.43, 37.05], [-6.53, -14.1, 35.08], [-3.63, -14.11, 35.08], [-7.99, -12.58, 33.1], [-5.08, -0.43, 33.1], [-3.63, -14.11, 33.01], [-7.99, -12.59, 30.98], [-5.09, -0.42, 31.0], [-6.53, -14.1, 30.99], [-3.63, -14.16, 29.01], [-7.99, -12.61, 28.83], [-5.08, -0.43, 28.9], [-6.53, -14.21, 27.05], [-3.63, -14.72, 26.5], [-5.08, -9.55, 41.26], [-5.08, -12.58, 41.26], [-6.53, -11.06, 41.14], [-5.08, -9.55, 39.21], [-5.08, -12.59, 39.2], [-3.63, -11.07, 39.1], [-6.53, -11.07, 37.13], [-5.08, -9.55, 37.05], [-5.08, -12.59, 37.05], [-3.63, -11.07, 35.08], [-6.53, -11.07, 35.08], [-5.08, -9.55, 33.1], [-5.08, -12.59, 33.1], [-6.53, -11.07, 33.01], [-5.08, -9.54, 30.99], [-5.07, -12.59, 30.98], [-3.63, -11.07, 30.97], [-6.53, -11.05, 28.9], [-5.07, -9.51, 28.86], [-5.08, -12.61, 28.83], [-3.63, -11.0, 26.73], [-6.54, -10.94, 27.01], [-2.18, -0.43, 41.26], [-2.18, -3.47, 41.26], [-3.63, -1.94, 41.14], [-2.18, -0.43, 39.21], [-2.17, -3.47, 39.2], [-0.73, -1.95, 39.1], [-3.63, -1.95, 37.13], [-2.18, -0.43, 37.05], [-2.18, -3.47, 37.05], [-0.73, -1.95, 35.08], [-3.63, -1.95, 35.08], [-2.18, -0.43, 33.1], [-2.18, -3.47, 33.1], [-3.63, -1.95, 33.01], [-2.17, -0.42, 31.0], [-2.18, -3.47, 31.02], [-0.73, -1.95, 31.01], [-3.63, -1.95, 28.98], [-2.18, -0.43, 28.9], [-2.18, -3.48, 28.91], [-0.73, -2.35, 26.84], [-3.63, -1.93, 27.0]], "largest_force_eV_per_A": 0.089}, "notes_on_the_results": {"warnings": ["Alone, the slab of Si₃N₄ has states deep in its gap, as a face that isn't fully reconstructed does. Its bare levels, the dipole and the work may therefore be far from a real surface's, and so may the line-up where the crystals hardly bond."]}, "run_times": ["structure search with the learned potential PET-MAD and D3 (278 atoms): 1,166 s on 16 vCPUs (AMD EPYC).", "r²SCAN+rVV10 potentials and edges of a bulk crystal in our DFT code (14 atoms): 7 s on 16 vCPUs (AMD EPYC).", "HSE06 band edges of a bulk crystal in our DFT code (14 atoms): 12 s on 16 vCPUs (AMD EPYC).", "r²SCAN+rVV10 relaxation of a slab in our DFT code, 6 runs (110 to 278 atoms): 199 to 3,905 s each on 16 vCPUs (Intel Xeon).", "r²SCAN+rVV10 single point of a slab in our DFT code, 2 runs (278 atoms): 289 to 344 s each on 60 vCPUs (Intel Xeon).", "r²SCAN+rVV10 single point of a slab in our DFT code, 3 runs (110 to 168 atoms): 87 to 160 s each on 16 vCPUs (Intel Xeon)."]}